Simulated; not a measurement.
{"reaction": "Al(CH3CH(CH3)O)(CH3)2 + SiCl(OSiH3)3 → Al(CH3CH(CH3)O)(CH3)Cl + Si(CH3)(OSiH3)3", "site": "SiCl(OSiH3)3 stands for a chloride. The surface is silica.", "what": "Exchange. It breaks Al–C and Si–Cl, and makes Al–Cl and Si–C.", "abbreviations": {"CH3CH(CH3)O": "isopropoxide"}, "about": "In area-selective deposition, unwanted growth often starts at a few sites or flaws of the surface that should stay bare. This is one first reaction at such a site, of a precursor, a fragment of one, an inhibitor, a co-reactant or a by-product. The second reactant is a small molecule that stands for one site of a surface, and its other groups only cap the bonds that would go on into the solid. It's free in the gas, so it lacks the solid's stiffness, crowding and neighbouring sites, and a cap that bends round and binds can set a value or a trend. Each molecule is taken as a monomer, though some dimerise, as many of Al's do. The entropies and rates are those of two free molecules, so they don't give a chance of sticking to a surface. The reaction was listed by rule, so the same pair may react faster in another way, and its molecules may never have been made. A complex may be held by a cap, and needn't be the lowest. Formulas show which atoms were joined at the start, and no multiple bonds.", "method": {"program": "PySCF 2.15.1, in Gaussian basis sets with density fitting. Elements beyond Kr have scalar-relativistic core potentials, and lighter ones no relativity.", "search": "The learned potential OrbMol-v2 searched each molecule's shapes, conformers and spins. It sought the path from random guesses with the bonds half made, and by drawing the free molecules together, and followed each saddle down on both sides. Isomers of one complex are taken to interconvert freely.", "structures": "The lowest few forms of each molecule and the lowest path's saddles were relaxed in ωB97X-D3(BJ), in def2-TZVP with def2-SVP on C and H. So were that path's intermediates, and the reactants' complex and the deepest one where the potential binds them by over 34 kJ/mol, in one whole spin. That functional also gave the harmonic vibrations (by finite differences), the dipoles, the Mayer bond orders and the Hirshfeld charges, whose free atoms are spherical, spin-restricted Hartree–Fock ones.", "energies": "Single points on those structures in def2-TZVPD, with no counterpoise correction. ωB97M-V is the main method, and each molecule has the spin that is lowest in it. Open shells are unrestricted, and so is a singlet saddle, pair's complex or molecule with a partly filled d shell, where ωB97X-D3(BJ) finds that lower. Those states were tested for stability only in that functional, from which the others start. The d⁰ molecules of Cr, Ru and Os were tested too, unless a doubt says otherwise, but are taken as open shells only where all four functionals prefer that by 8 kJ/mol or more, since exact exchange favours it. Other singlet molecules are restricted and untested. r²SCAN has no exact exchange, and usually puts barriers too low. Spin–orbit coupling is left out, but for the levels of free O, OH and halogen atoms, which are from separate first-order PBE0 runs in our DFT code.", "CCSD(T)": "On restricted Hartree–Fock orbitals with a frozen core, in def2-TZVPP, plus MP2's change on going to def2-QZVPP. It isn't extrapolated to a complete basis. Transition metals' outer s and p shells, and the d shells of Ga to Br and In to I, are correlated in these valence bases with no counterpoise correction, which overbinds their saddles and complexes (by up to 26 kJ/mol, or 39%, in a few tests in MP2).", "thermal_terms": "Ideal gases at 1 bar, of rigid rotors with unscaled harmonic vibrations, each in one conformer. The entropy of modes under about 100 cm⁻¹ is damped by Grimme's formula. All the methods share these terms.", "rates": "Transition-state theory from the free reactants over each saddle, with Eckart's tunnelling. That is in series with their meeting, as hard spheres 5 Å across, and with the products' parting, by detailed balance with such a meeting (or for a single product, with its falling apart at kT/h). They're forward rates, in the limit of high pressure, with any complex in a steady state. An error of 10 kJ/mol changes one eightfold at 300 °C. The shared entropies' error can be tenfold too, and isn't in the spread."}, "known_errors": ["Against measurements on small molecules, ωB97M-V missed three of our five marks. Its reaction enthalpies are off by 7 kJ/mol on average (8%) in 27 cases with no transition metal, which passed, and by 20 (24%) in 14 with one, which missed. Its 16 rates of abstraction are off threefold on average, which passed. Its 12 other rates are off twentyfold, and their changes between like cases by 106%, which missed. The worst are its only two of transition metals: Ti(NMe2)4 with NH3 is ten million times too slow, for no known reason, and Fe(CO)4 with H2, which changes spin, 20,000 times too fast. Its 20 activation energies are off by 7 kJ/mol (42%), which missed. In that order CCSD(T), which lacks that Ti case, is off by 6%, 16%, elevenfold, eightfold and 21%. Four more cases have no calculated rate. Nearly all the rates are of silanes and germanes, and none is of Mo, W, Ru, Rh or Ir, nor of an exchange between centres, a silylation, an addition to an oxo or a transfer of O.", "In 47 random cases with a rate, most of them small, a separate search from other random starts gave one over ten times higher in 1 (2%), by 300,000 times, and over ten times lower in 2.", "DFT refines only the potential's lowest saddle for a stage, unless that fails. ", "No site's model was checked against a measurement on a surface. So a small difference between two sites may be chance."], "molecules": {"Al(CH3CH(CH3)O)(CH3)2": {"spin": "singlet", "reacting_bonds": ["Al–C 1.95 Å, order 1.08"], "charges_e": ["Al +0.61"], "dipole_D": 0.99, "symmetry_number": 1}, "SiCl(OSiH3)3": {"spin": "singlet", "reacting_bonds": ["Si–Cl 2.06 Å, order 1.12"], "charges_e": ["Si +0.57"], "dipole_D": 0.12, "symmetry_number": 3}, "Al(CH3CH(CH3)O)(CH3)Cl": {"spin": "singlet", "reacting_bonds": ["Al–Cl 2.11 Å, order 1.14"], "charges_e": ["Al +0.60"], "dipole_D": 1.15, "symmetry_number": 1}, "Si(CH3)(OSiH3)3": {"spin": "singlet", "reacting_bonds": ["Si–C 1.84 Å, order 1.22"], "charges_e": ["Si +0.57"], "dipole_D": 0.15, "symmetry_number": 3}}, "reaction_enthalpy_at_298_K_kJ_mol": {"ωB97M-V": -76.0, "PW6B95-D3(BJ)": -79.5, "PBE0-D3(BJ)": -76.6, "r²SCAN-D4": -75.7, "CCSD(T)": -74.8, "range": "4.7 kJ/mol, 6% of their mean size", "signs": "agree"}, "of_which_zero_point_kJ_mol": 6.2, "reaction_entropy_at_298_K_J_mol_K": -38.4, "ωB97M-V_reaction_free_energy_at_1_bar_kJ_mol": {"100 °C": -62.6, "200 °C": -60.1, "300 °C": -57.7, "400 °C": -55.5}, "paths": [{"whole_spin": "singlet", "tries": 224, "path": "The lowest that one search found. A lower one may exist.", "another_search": "Those tries were in two searches, of which the other gave a path that DFT didn't confirm whole.", "stages": [{"saddle_between": "the reactants' complex and the products' complex, by descents in DFT", "imaginary_mode_cm-1": "61i", "enthalpy_over_the_free_reactants_at_298_K_kJ_mol": {"ωB97M-V": 38.7, "PW6B95-D3(BJ)": 28.6, "PBE0-D3(BJ)": 39.4, "r²SCAN-D4": 45.0, "range": "16.4 kJ/mol, 43% of their mean size", "signs": "agree"}, "of_which_zero_point_kJ_mol": 12.2, "entropy_at_298_K_J_mol_K": -267.4, "parting": ["Al–C 2.54 Å, order 0.23", "Si–Cl 2.42 Å, order 0.66"], "forming": ["Al–Cl 3.20 Å, order 0.11", "Si–C 1.89 Å, order 1.10"], "other_bonds_between_the_two": ["Al–O 1.83 Å, order 0.67"], "charge_on_the_first_reactants_atoms_e": 0.22, "structure_Å": "Al 0.00 0.00 0.00; C -1.36 2.14 -0.18; H -1.22 1.49 -1.07; H -0.52 2.84 -0.07; H -2.25 2.71 -0.49; C 1.66 0.97 0.15; H 1.61 1.73 0.94; H 2.49 0.28 0.40; H 1.93 1.46 -0.80; C -1.41 -3.24 -0.58; H -1.97 -2.76 0.24; H -2.06 -4.03 -1.00; H -0.50 -3.72 -0.18; C -1.05 -2.21 -1.64; H -1.97 -1.71 -1.97; C -0.37 -2.85 -2.85; H -0.10 -2.08 -3.59; H 0.56 -3.36 -2.54; H -1.03 -3.58 -3.33; O -0.18 -1.24 -1.10; Si -4.80 0.89 2.41; H -5.36 1.48 3.66; H -5.57 1.41 1.26; H -4.89 -0.58 2.52; O -3.23 1.41 2.40; Si -1.90 1.36 1.45; Cl -3.19 -0.08 0.01; O -0.96 2.35 2.42; Si -1.27 2.97 3.91; H -1.57 1.90 4.90; H -2.40 3.93 3.88; H -0.05 3.69 4.35; O -0.88 -0.06 1.61; Si -1.06 -1.29 2.75; H -2.41 -1.88 2.62; H 0.00 -2.26 2.42; H -0.86 -0.68 4.08"}], "lowest_complexes_found": [{"what": "the products' complex", "enthalpy_over_the_free_reactants_at_298_K_kJ_mol": {"ωB97M-V": -186.9, "PW6B95-D3(BJ)": -193.7, "PBE0-D3(BJ)": -188.2, "r²SCAN-D4": -184.3, "range": "9.4 kJ/mol, 5% of their mean size", "signs": "agree"}, "entropy_at_298_K_J_mol_K": -251.3, "parting": ["Al–C 4.19 Å, order 0.00", "Si–Cl 3.77 Å, order 0.00"], "forming": ["Al–Cl 2.14 Å, order 1.07", "Si–C 1.84 Å, order 1.23"], "other_bonds_between_the_two": ["Al–O 1.85 Å, order 0.64", "O–Si 1.97 Å, order 0.52"], "charge_on_the_first_reactants_atoms_e": 0.22}, {"what": "the reactants' complex", "enthalpy_over_the_free_reactants_at_298_K_kJ_mol": {"ωB97M-V": -95.2, "PW6B95-D3(BJ)": -100.9, "PBE0-D3(BJ)": -97.4, "r²SCAN-D4": -93.3, "range": "7.6 kJ/mol, 8% of their mean size", "signs": "agree"}, "entropy_at_298_K_J_mol_K": -238.9, "parting": ["Al–C 1.95 Å, order 1.15", "Si–Cl 2.03 Å, order 1.20"], "forming": ["Al–Cl 4.41 Å, order 0.00", "Si–C 3.88 Å, order 0.00"], "other_bonds_between_the_two": ["Al–O 1.89 Å, order 0.55", "O–Si 1.92 Å, order 0.58"], "charge_on_the_first_reactants_atoms_e": 0.05}]}], "rates": {"°C": [100, 200, 300, 400], "log10_rate_constant_cm3_per_molecule_and_s": {"ωB97M-V": [-25.6, -24.1, -23.0, -22.2], "PW6B95-D3(BJ)": [-24.2, -23.0, -22.1, -21.5], "PBE0-D3(BJ)": [-25.7, -24.2, -23.1, -22.3], "r²SCAN-D4": [-26.5, -24.8, -23.6, -22.7], "range": [2.3, 1.8, 1.5, 1.2]}, "ωB97M-V_log10_chance_per_collision": [-16.0, -14.6, -13.5, -12.8], "ωB97M-V_limited_at_300_°C_by": "a saddle", "ωB97M-V_tunnelling_factor_at_the_highest_saddle": [1.0, 1.0, 1.0, 1.0]}, "doubts": ["Some of these results are doubtful; see the notes after them."], "notes_on_the_results": {"doubts": ["The pair has a bound form at -187 kJ/mol in ωB97M-V, far under both the free reactants and the products. Unless only a cap holds that, the molecule may stay on the site instead, or react in another way.", "The highest saddle is also held by another of the model's groups (Al–O 1.83 Å, order 0.67). Unless that is a neighbouring group of the site itself, a surface may not offer it, so the saddle may lie too low."]}, "run_times": ["search over shapes, conformers and spins, with the learned potential OrbMol-v2, 4 runs (17 to 20 atoms): 50 to 109 s each on 4 vCPUs (AMD EPYC, Intel Xeon).", "ωB97X-D3(BJ) relaxations and vibrations, and single points in four functionals, in PySCF, 2 runs (17 to 20 atoms): 726 to 980 s each on 8 vCPUs (AMD EPYC, Intel Xeon).", "ωB97X-D3(BJ) relaxations and vibrations, and single points in four functionals, in PySCF, 2 runs (17 to 20 atoms): 697 to 846 s each on 16 vCPUs (AMD EPYC).", "search for a reaction's path, with the learned potential OrbMol-v2, 2 runs (37 atoms): 2,932 to 3,367 s each on 16 vCPUs (AMD EPYC).", "ωB97X-D3(BJ) saddle search and vibrations, and single points in four functionals, in PySCF, 2 runs (37 atoms): 30,861 to 31,509 s each on 32 vCPUs (AMD EPYC).", "ωB97X-D3(BJ) relaxation of a complex, its vibrations, and single points in four functionals, in PySCF, 3 runs (37 atoms): 7,098 to 8,547 s each on 32 vCPUs (AMD EPYC, Intel Xeon).", "ωB97X-D3(BJ) relaxation of a complex, in PySCF (37 atoms): 1,340 s on 32 vCPUs (AMD EPYC).", "CCSD(T) in a triple-zeta basis, and MP2 in that and a quadruple-zeta one, in PySCF, 2 runs (17 to 20 atoms): 1,510 to 2,099 s each on 16 vCPUs (AMD EPYC, Intel Xeon).", "CCSD(T) in a triple-zeta basis, and MP2 in that and a quadruple-zeta one, in PySCF, 2 runs (17 to 20 atoms): 2,468 to 6,911 s each on 32 vCPUs (AMD EPYC)."]}